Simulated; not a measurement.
{"formula": "La3YV4O16", "space_group": "C222", "property": "infrared spectrum", "method": {"name": "r²SCAN, from the harmonic vibrations at Γ and the Born charges", "program": "dft", "known_error": "In our tests of r²SCAN on 200 measured infrared and Raman lines of 41 crystals, half of the frequencies were within 1.6% and nine in ten within 7%, soft ones worst, but no intensity was compared with a measurement."}, "notes": ["By symmetry, the optical modes are 14A, seen in Raman spectra alone; and 17B1 + 19B2 + 19B3, seen in both Raman and infrared spectra.", "Only a few kinds of bond are examined in naming a mode's motion, so it may also stretch others.", "The lines are at their harmonic, transverse frequencies. Stability away from Γ wasn't calculated. Intensities are areas, averaged over directions and for a mole of the formula as it's written. A relative one has the largest as 100, and is null where symmetry forbids the line. Brackets give the direction of the field that is absorbed. Only the main shares of the kinetic energy are given.", "The remaining notes are on the crystal's structure and ground state.", "In our tests on thirteen oxides of pentavalent V, the gap in r²SCAN was from 13% narrower than the measured one to 30% wider, and more often wider."], "caution": "Some of these results are doubtful; see the notes after them.", "structure": {"cell": {"a": 6.484, "b": 10.388, "c": 10.491}, "sites": [["La", "2a", 0, 0, 0], ["La", "4k", 0.25, 0.25, 0.2551], ["Y", "2c", 0.5, 0, 0.5], ["V", "2b", 0, 0.5, 0], ["V", "2d", 0, 0, 0.5], ["V", "4k", 0.25, 0.25, 0.7393], ["O", "8l", 0.085, 0.1609, 0.8305], ["O", "8l", 0.0845, 0.3429, 0.6507], ["O", "8l", 0.1677, 0.4101, 0.0885], ["O", "8l", 0.1732, 0.0874, 0.4128]], "relaxed_in": "r²SCAN", "starting_structure": "a guess, made by putting other elements into another crystal's structure, and relaxing or resizing it with learned potentials"}, "values": {"infrared_active_lines": 55, "strongest_line_cm-1": 777, "its_intensity_km_per_mol": 5662, "total_intensity_km_per_mol": 23961, "highest_polar_longitudinal_frequency_cm-1": 947, "lines": [{"frequency_cm-1": 80, "symmetry": "B2 (∥ b)", "relative_intensity": 0, "raman_active": true, "kinetic_energy": "La 60%, O 20%, V 19%"}, {"frequency_cm-1": 83, "symmetry": "B3 (∥ a)", "relative_intensity": 0, "raman_active": true, "kinetic_energy": "O 38%, La 27%, V 18%"}, {"frequency_cm-1": 84, "symmetry": "B3 (∥ a)", "relative_intensity": 0, "raman_active": true, "kinetic_energy": "O 86%", "motion": "turns VO₄ groups"}, {"frequency_cm-1": 112, "symmetry": "B2 (∥ b)", "relative_intensity": 0, "raman_active": true, "kinetic_energy": "La 69%, O 19%"}, {"frequency_cm-1": 112, "symmetry": "B3 (∥ a)", "relative_intensity": 0, "raman_active": true, "kinetic_energy": "La 57%, O 40%"}, {"frequency_cm-1": 116, "symmetry": "B1 (∥ c)", "relative_intensity": 0, "raman_active": true, "kinetic_energy": "La 48%, V 24%, O 23%"}, {"frequency_cm-1": 120, "symmetry": "B2 (∥ b)", "relative_intensity": 0, "raman_active": true, "kinetic_energy": "O 33%, Y 28%, V 20%"}, {"frequency_cm-1": 126, "symmetry": "B3 (∥ a)", "relative_intensity": 0, "raman_active": true, "kinetic_energy": "La 36%, O 32%, Y 22%"}, {"frequency_cm-1": 132, "symmetry": "B3 (∥ a)", "relative_intensity": 0, "raman_active": true, "kinetic_energy": "La 53%, O 37%"}, {"frequency_cm-1": 137, "symmetry": "B1 (∥ c)", "relative_intensity": 0, "raman_active": true, "kinetic_energy": "O 35%, La 31%, Y 21%"}, {"frequency_cm-1": 138, "symmetry": "A", "relative_intensity": null, "raman_active": true, "kinetic_energy": "La 70%, O 20%"}, {"frequency_cm-1": 143, "symmetry": "B2 (∥ b)", "relative_intensity": 3, "raman_active": true, "kinetic_energy": "O 46%, La 26%, V 24%"}, {"frequency_cm-1": 148, "symmetry": "B2 (∥ b)", "relative_intensity": 1, "raman_active": true, "kinetic_energy": "O 72%, La 22%", "motion": "turns VO₄ groups"}, {"frequency_cm-1": 148, "symmetry": "B3 (∥ a)", "relative_intensity": 0, "raman_active": true, "kinetic_energy": "O 59%, V 25%", "motion": "shifts VO₄ groups"}, {"frequency_cm-1": 148, "symmetry": "B1 (∥ c)", "relative_intensity": 0, "raman_active": true, "kinetic_energy": "O 58%, La 32%"}, {"frequency_cm-1": 152, "symmetry": "B2 (∥ b)", "relative_intensity": 0, "raman_active": true, "kinetic_energy": "O 80%", "motion": "turns VO₄ groups"}, {"frequency_cm-1": 162, "symmetry": "B1 (∥ c)", "relative_intensity": 11, "raman_active": true, "kinetic_energy": "O 42%, V 29%, La 26%"}, {"frequency_cm-1": 165, "symmetry": "B3 (∥ a)", "relative_intensity": 0, "raman_active": true, "kinetic_energy": "O 93%", "motion": "turns VO₄ groups"}, {"frequency_cm-1": 176, "symmetry": "A", "relative_intensity": null, "raman_active": true, "kinetic_energy": "O 43%, V 31%, La 26%"}, {"frequency_cm-1": 178, "symmetry": "B2 (∥ b)", "relative_intensity": 11, "raman_active": true, "kinetic_energy": "Y 45%, O 29%, V 20%"}, {"frequency_cm-1": 187, "symmetry": "B3 (∥ a)", "relative_intensity": 18, "raman_active": true, "kinetic_energy": "O 49%, Y 33%", "motion": "stretches Y–O"}, {"frequency_cm-1": 190, "symmetry": "B1 (∥ c)", "relative_intensity": 3, "raman_active": true, "kinetic_energy": "Y 50%, O 33%"}, {"frequency_cm-1": 222, "symmetry": "B2 (∥ b)", "relative_intensity": 0, "raman_active": true, "kinetic_energy": "O 70%, La 19%", "motion": "stretches La–O"}, {"frequency_cm-1": 228, "symmetry": "B3 (∥ a)", "relative_intensity": 26, "raman_active": true, "kinetic_energy": "O 48%, La 38%", "motion": "shifts VO₄ groups"}, {"frequency_cm-1": 230, "symmetry": "B1 (∥ c)", "relative_intensity": 0, "raman_active": true, "kinetic_energy": "O 63%, V 23%", "motion": "stretches La–O"}, {"frequency_cm-1": 230, "symmetry": "B2 (∥ b)", "relative_intensity": 0, "raman_active": true, "kinetic_energy": "O 60%, V 24%", "motion": "stretches La–O"}, {"frequency_cm-1": 241, "symmetry": "B1 (∥ c)", "relative_intensity": 2, "raman_active": true, "kinetic_energy": "O 76%, V 18%"}, {"frequency_cm-1": 241, "symmetry": "B3 (∥ a)", "relative_intensity": 6, "raman_active": true, "kinetic_energy": "O 55%, V 29%, La 16%", "motion": "shifts VO₄ groups"}, {"frequency_cm-1": 243, "symmetry": "B2 (∥ b)", "relative_intensity": 0, "raman_active": true, "kinetic_energy": "O 71%, V 19%", "motion": "stretches La–O"}, {"frequency_cm-1": 247, "symmetry": "B3 (∥ a)", "relative_intensity": 1, "raman_active": true, "kinetic_energy": "O 82%", "motion": "turns VO₄ groups"}, {"frequency_cm-1": 248, "symmetry": "A", "relative_intensity": null, "raman_active": true, "kinetic_energy": "O 82%, V 17%", "motion": "turns VO₄ groups"}, {"frequency_cm-1": 253, "symmetry": "B2 (∥ b)", "relative_intensity": 6, "raman_active": true, "kinetic_energy": "O 88%", "motion": "turns VO₄ groups"}, {"frequency_cm-1": 256, "symmetry": "B1 (∥ c)", "relative_intensity": 4, "raman_active": true, "kinetic_energy": "O 87%", "motion": "turns VO₄ groups"}, {"frequency_cm-1": 265, "symmetry": "A", "relative_intensity": null, "raman_active": true, "kinetic_energy": "O 100%", "motion": "bends VO₄ groups"}, {"frequency_cm-1": 294, "symmetry": "A", "relative_intensity": null, "raman_active": true, "kinetic_energy": "O 100%", "motion": "bends VO₄ groups"}, {"frequency_cm-1": 301, "symmetry": "B1 (∥ c)", "relative_intensity": 0, "raman_active": true, "kinetic_energy": "O 90%", "motion": "bends VO₄ groups"}, {"frequency_cm-1": 302, "symmetry": "B2 (∥ b)", "relative_intensity": 0, "raman_active": true, "kinetic_energy": "O 80%, V 20%", "motion": "bends VO₄ groups"}, {"frequency_cm-1": 304, "symmetry": "B1 (∥ c)", "relative_intensity": 0, "raman_active": true, "kinetic_energy": "O 89%", "motion": "bends VO₄ groups"}, {"frequency_cm-1": 328, "symmetry": "B2 (∥ b)", "relative_intensity": 0, "raman_active": true, "kinetic_energy": "O 78%, V 21%", "motion": "bends VO₄ groups"}, {"frequency_cm-1": 329, "symmetry": "B1 (∥ c)", "relative_intensity": 0, "raman_active": true, "kinetic_energy": "O 89%", "motion": "bends VO₄ groups"}, {"frequency_cm-1": 335, "symmetry": "A", "relative_intensity": null, "raman_active": true, "kinetic_energy": "O 100%", "motion": "bends VO₄ groups"}, {"frequency_cm-1": 338, "symmetry": "B3 (∥ a)", "relative_intensity": 0, "raman_active": true, "kinetic_energy": "O 81%, V 18%", "motion": "bends VO₄ groups"}, {"frequency_cm-1": 341, "symmetry": "A", "relative_intensity": null, "raman_active": true, "kinetic_energy": "O 91%", "motion": "bends VO₄ groups"}, {"frequency_cm-1": 374, "symmetry": "B1 (∥ c)", "relative_intensity": 0, "raman_active": true, "kinetic_energy": "O 88%", "motion": "bends VO₄ groups"}, {"frequency_cm-1": 374, "symmetry": "B2 (∥ b)", "relative_intensity": 0, "raman_active": true, "kinetic_energy": "O 88%", "motion": "bends VO₄ groups"}, {"frequency_cm-1": 375, "symmetry": "A", "relative_intensity": null, "raman_active": true, "kinetic_energy": "O 100%", "motion": "bends VO₄ groups"}, {"frequency_cm-1": 420, "symmetry": "A", "relative_intensity": null, "raman_active": true, "kinetic_energy": "O 93%", "motion": "bends VO₄ groups"}, {"frequency_cm-1": 421, "symmetry": "B1 (∥ c)", "relative_intensity": 0, "raman_active": true, "kinetic_energy": "O 93%", "motion": "bends VO₄ groups"}, {"frequency_cm-1": 436, "symmetry": "B3 (∥ a)", "relative_intensity": 2, "raman_active": true, "kinetic_energy": "O 70%, V 28%", "motion": "bends VO₄ groups"}, {"frequency_cm-1": 444, "symmetry": "B2 (∥ b)", "relative_intensity": 0, "raman_active": true, "kinetic_energy": "O 78%, V 21%", "motion": "bends VO₄ groups"}, {"frequency_cm-1": 448, "symmetry": "A", "relative_intensity": null, "raman_active": true, "kinetic_energy": "O 100%", "motion": "bends VO₄ groups"}, {"frequency_cm-1": 458, "symmetry": "B3 (∥ a)", "relative_intensity": 0, "raman_active": true, "kinetic_energy": "O 76%, V 23%", "motion": "bends VO₄ groups"}, {"frequency_cm-1": 477, "symmetry": "B3 (∥ a)", "relative_intensity": 0, "raman_active": true, "kinetic_energy": "O 76%, V 22%", "motion": "bends VO₄ groups"}, {"frequency_cm-1": 775, "symmetry": "B2 (∥ b)", "relative_intensity": 93, "raman_active": true, "kinetic_energy": "O 66%, V 34%", "motion": "stretches V–O antisymmetrically"}, {"frequency_cm-1": 777, "symmetry": "B1 (∥ c)", "relative_intensity": 100, "raman_active": true, "kinetic_energy": "O 66%, V 34%", "motion": "stretches V–O antisymmetrically"}, {"frequency_cm-1": 789, "symmetry": "B3 (∥ a)", "relative_intensity": 17, "raman_active": true, "kinetic_energy": "O 64%, V 35%", "motion": "stretches V–O antisymmetrically"}, {"frequency_cm-1": 793, "symmetry": "B2 (∥ b)", "relative_intensity": 7, "raman_active": true, "kinetic_energy": "O 62%, V 38%", "motion": "stretches V–O antisymmetrically"}, {"frequency_cm-1": 797, "symmetry": "B3 (∥ a)", "relative_intensity": 42, "raman_active": true, "kinetic_energy": "O 62%, V 38%", "motion": "stretches V–O antisymmetrically"}, {"frequency_cm-1": 807, "symmetry": "B3 (∥ a)", "relative_intensity": 66, "raman_active": true, "kinetic_energy": "O 63%, V 37%", "motion": "stretches V–O antisymmetrically"}, {"frequency_cm-1": 807, "symmetry": "B2 (∥ b)", "relative_intensity": 0, "raman_active": true, "kinetic_energy": "O 66%, V 34%", "motion": "stretches V–O antisymmetrically"}, {"frequency_cm-1": 810, "symmetry": "B3 (∥ a)", "relative_intensity": 0, "raman_active": true, "kinetic_energy": "O 62%, V 37%", "motion": "stretches V–O antisymmetrically"}, {"frequency_cm-1": 815, "symmetry": "B2 (∥ b)", "relative_intensity": 0, "raman_active": true, "kinetic_energy": "O 68%, V 32%", "motion": "stretches V–O antisymmetrically"}, {"frequency_cm-1": 816, "symmetry": "B1 (∥ c)", "relative_intensity": 0, "raman_active": true, "kinetic_energy": "O 68%, V 32%", "motion": "stretches V–O antisymmetrically"}, {"frequency_cm-1": 864, "symmetry": "B1 (∥ c)", "relative_intensity": 0, "raman_active": true, "kinetic_energy": "O 97%", "motion": "stretches V–O"}, {"frequency_cm-1": 870, "symmetry": "A", "relative_intensity": null, "raman_active": true, "kinetic_energy": "O 87%", "motion": "stretches V–O"}, {"frequency_cm-1": 875, "symmetry": "A", "relative_intensity": null, "raman_active": true, "kinetic_energy": "O 98%", "motion": "stretches V–O symmetrically"}, {"frequency_cm-1": 890, "symmetry": "A", "relative_intensity": null, "raman_active": true, "kinetic_energy": "O 92%", "motion": "stretches V–O"}, {"frequency_cm-1": 895, "symmetry": "B1 (∥ c)", "relative_intensity": 0, "raman_active": true, "kinetic_energy": "O 76%, V 23%", "motion": "stretches V–O antisymmetrically"}, {"frequency_cm-1": 899, "symmetry": "A", "relative_intensity": null, "raman_active": true, "kinetic_energy": "O 95%", "motion": "stretches V–O"}]}, "ground_state": {"method": "r²SCAN", "program": "dft", "energy_above_hull_meV_per_atom": 8, "magnetic_order": "none"}, "notes_on_the_results": {"notes": ["The second strongest line, at 775 cm⁻¹, is 93% as strong as the strongest, so a small error could make them change places.", "The Born charges, as means over directions and each element's atoms, are 4.63 for La, 4.43 for Y, 3.82 for V and −2.10 for O. A line's dipole needn't follow from the mean Born charges, since their principal values run from 3.26 to 5.05 for V and from −4.14 to −0.74 for O."]}, "run_times": {"this_property": ["r²SCAN DFPT Γ-point phonons, permittivity and Born charges with their ground state (24 atoms, 32 k-points, further k-points of its own for the field's response): 90 s on 16 vCPUs (Intel Xeon)."]}}